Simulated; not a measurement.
{"subject": "Segregation of Mg to the Σ11 (113)[1-10] symmetric tilt boundary of Al (fcc)", "series": ["Guests at the Σ11 (113)[1-10] symmetric tilt boundary of Al (fcc), in which the guest changes", "Mg at the grain boundaries of Al (fcc), in which the boundary changes", "Mg at the Σ11 (113)[1-10] symmetric tilt boundary of fcc metals, in which the host changes"], "method": "Plane-wave PAW r²SCAN, at a cutoff of 300 eV, with no spin–orbit coupling, zero-point energy or entropy. The periodic cell has 154 sites and one guest for every 0.93 nm² of the boundary, 9.4 Å from its images. Its size is fixed, and its second boundary, whose atoms are held, is 13.4 Å away. The learned potential PET-MAD proposed forms at the boundary from 19 starts. r²SCAN relaxed 4 of those forms, mostly the likeliest to be lowest. The perfect crystal, in a cell of 256 sites, was searched likewise. The starts had the guest both on sites and in holes, and an atom that it replaces goes to the perfect crystal. A guest beside a vacancy wasn't tried, and a large one may lie lower there. Relaxations ran to 0.015 eV/Å, looser than the program's default, on 4 k-points with a Gaussian smearing of 0.25 eV. Each energy is a single point on 24 k-points, at a smearing of 0.15 eV, with a search for lower electronic states, extrapolated to no smearing. In those the program solves a few k-points and interpolates to the rest, which isn't its default, and the search's trials take a coarser mesh. The other cells' meshes are about as dense. The other methods are such single points on r²SCAN's lowest structures, scaled to their own volume of Al: PBEsol (300 eV, lengths × 1.0048) and RPBE (300 eV, lengths × 1.0177). Neighbours are an element's atoms up to 1.25 times as far as its nearest. A Bader charge is left out where the program warned that the basins are ill-defined. A segregation energy is a form's energy less that of the guest's lowest form in the perfect crystal, so a negative one means that the boundary binds it. Whether the guest would dissolve or precipitate isn't tested.", "known_errors": "In our tests on 14 cases in metals, twice the area moved the lowest segregation energy by 0.04 eV on average (6% of the mean size, and at most 0.20 eV), and the change in the work of separation by 0.05 eV on average (5% of the mean size, and at most 0.39 eV). Harder searches on other potentials found a form over 0.05 eV lower, in the bulk or at the boundary, in none of 40 random cases, and on the faces in 1 of 40.", "lab_check": "This sort missed its lab check, of segregation energies in metals. Differences between guests' enthalpies in one metal were off by 0.43 eV, or 139% of their measured size. The median of three of our higher-energy boundaries stood for a polycrystal. Ours is the lowest site's energy at 0 K, while a measurement is made hot, and averages over many sites.", "clean_boundary": {"method": "r²SCAN", "crystal": "fcc", "sigma": 11, "disorientation_deg": 50.48, "energy_J_m2": 0.238, "excess_volume_A": 0.19, "work_of_separation_J_m2": 1.95, "roomiest_hole_radius_A": 2.15, "roomiest_hole_radius_in_the_bulk_A": 2.0, "repeat_in_coincidence_cells": 1, "found_by": "A search of 2,033 trials on interatomic potentials, ranked by the learned PET-MAD, varied the grains' slide, the boundary's number of atoms and its repeat, at the crystal's composition. r²SCAN relaxed the lowest candidates, and this is the lowest of those that ended soundly, or the simplest that ties with it."}, "in_the_perfect_crystal": [{"form": "in place of Al", "r²SCAN": {"site_without_the_guest": {"neighbours": "12 Al at a mean 2.82 Å", "Voronoi_volume_A3": 15.9}, "guest_to_neighbours_A": {"Al": [2.86, 2.86, 2.86, 2.86, 2.86, 2.86, 2.86, 2.86, 2.86, 2.86, 2.86, 2.86]}, "guest_Voronoi_volume_A3": 16.5, "largest_move_of_the_host_A": 0.03, "guest_Bader_charge_e": 1.55}}], "at_the_boundary": [{"form": "in place of Al, on the plane (the roomiest site)", "such_places_per_nm2": 7.56, "r²SCAN": {"site_without_the_guest": {"neighbours": "12 Al at a mean 2.87 Å", "Voronoi_volume_A3": 17.0}, "guest_to_neighbours_A": {"Al": [2.88, 2.88, 2.89, 2.89, 2.9, 2.9, 2.9, 2.91, 2.93, 2.93, 2.94, 2.94]}, "guest_Voronoi_volume_A3": 17.6, "largest_move_of_the_host_A": 0.07, "guest_Bader_charge_e": 1.54, "segregation_energy_eV": -0.13}}, {"form": "in place of Al, 3.7 Å from the plane (the tightest site)", "such_places_per_nm2": 15.12, "r²SCAN": {"site_without_the_guest": {"neighbours": "12 Al at a mean 2.82 Å", "Voronoi_volume_A3": 15.9}, "guest_to_neighbours_A": {"Al": [2.83, 2.84, 2.84, 2.85, 2.85, 2.86, 2.86, 2.86, 2.86, 2.87, 2.87, 2.87]}, "guest_Voronoi_volume_A3": 16.5, "largest_move_of_the_host_A": 0.04, "guest_Bader_charge_e": 1.55, "segregation_energy_eV": 0.01}}, {"form": "in place of Al, 2.5 Å from the plane", "such_places_per_nm2": 15.12, "r²SCAN": {"site_without_the_guest": {"neighbours": "12 Al at a mean 2.83 Å", "Voronoi_volume_A3": 16.1}, "guest_to_neighbours_A": {"Al": [2.83, 2.84, 2.84, 2.86, 2.86, 2.87, 2.87, 2.88, 2.88, 2.88, 2.89, 2.9]}, "guest_Voronoi_volume_A3": 16.7, "largest_move_of_the_host_A": 0.05, "guest_Bader_charge_e": 1.55, "segregation_energy_eV": 0.01}}, {"form": "in place of Al, 1.3 Å from the plane", "such_places_per_nm2": 15.12, "r²SCAN": {"site_without_the_guest": {"neighbours": "11 Al at a mean 2.82 Å", "Voronoi_volume_A3": 16.5}, "guest_to_neighbours_A": {"Al": [2.72, 2.84, 2.85, 2.85, 2.87, 2.87, 2.88, 2.88, 2.89, 2.91, 2.92]}, "guest_Voronoi_volume_A3": 17.3, "largest_move_of_the_host_A": 0.11, "guest_Bader_charge_e": 1.53, "segregation_energy_eV": 0.03}}], "lowest_form": {"segregation_energy_eV": {"r²SCAN": -0.13, "PBEsol": -0.12, "RPBE": -0.12}, "agreement": "The methods agree on the sign. In r²SCAN, PBEsol and RPBE the boundary binds the guest. They span 0.01 eV, or 8% of the largest."}, "cohesion": {"method": "The cell is parted at the weakest cut that was found for the clean boundary (others may be as weak) by 13 Å of vacuum, with a dipole correction, and relaxed. The change in the work of separation is the guest's energy on the faces less that in its lowest form at the boundary (Rice and Wang's measure), so a positive one strengthens it and a negative one embrittles it. This is ideal brittle parting, with no plasticity, and it matters only as far as the guest gathers there. r²SCAN relaxed 3 of the potential's forms on the faces.", "lab_check": "This sort passed its lab check, of the sign of a guest's effect on cohesion in metals. Most of those measurements are loose, and the size of the change is unchecked.", "with_the_guest_in_its_lowest_form_on_or_just_under_either_face": {"form": "in place of Al, 0.3 Å beyond the outermost plane of a face", "r²SCAN": {"site_without_the_guest": {"neighbours": "7 Al at a mean 2.79 Å"}, "guest_off_that_site_A": 0.31, "guest_to_neighbours_A": {"Al": [2.91, 2.92, 2.92, 2.95, 2.95, 3.01, 3.01]}, "largest_move_of_the_host_A": 0.11, "change_in_work_function_eV": -0.17, "segregation_energy_eV": -0.37}, "change_in_work_of_separation_eV_per_guest": {"r²SCAN": -0.24, "PBEsol": -0.24, "RPBE": -0.17}, "at_this_coverage": {"r²SCAN": {"J_m2": -0.04, "percent_of_the_clean_work": -2.1}}, "agreement": "The methods agree on the sign. In r²SCAN, PBEsol and RPBE it lowers the work of separation of the boundary. They span 0.07 eV, or 29% of the largest."}, "with_the_guest_left_where_that_cut_finds_it": "the same form"}, "structure": {"about": "The lowest form at the boundary, relaxed in r²SCAN, in Å, from the guest outwards. The boundary is normal to z.", "cell": [[9.886, 4.684, 0.0], [0.0, 9.368, 0.0], [0.0, 0.0, 26.878]], "atoms": "Mg 0.00 0.00 0.00; Al -2.88 0.04 0.00; Al 2.88 0.04 0.00; Al 0.01 -2.55 1.36; Al -0.01 -2.56 -1.35; Al 1.42 -0.38 -2.50; Al -1.42 -0.38 2.50; Al 1.43 -0.38 2.50; Al -1.43 -0.39 -2.50; Al 1.42 2.18 -1.34; Al -1.42 2.18 1.35; Al -1.44 2.18 -1.34; Al 1.44 2.18 1.34; Al -2.80 -2.50 1.33; Al 2.81 -2.50 -1.33; Al 2.83 -2.50 1.33; Al -2.83 -2.51 -1.33; Al -0.01 1.74 -3.72; Al 0.01 1.75 3.72; Al -1.41 -4.66 0.00; Al 1.42 4.70 0.00; Al 4.24 -0.37 -2.48; Al -4.24 -0.37 2.48; Al 4.25 -0.37 2.47; Al -4.25 -0.38 -2.48; Al 4.24 2.18 -1.34; Al -4.24 2.18 1.34; Al -1.41 -2.94 3.73; Al 1.41 -2.94 -3.73; Al -0.01 4.29 -2.48; Al -1.43 -2.94 -3.73; Al 1.43 -2.94 3.73; Al 0.01 4.30 2.48; Al -4.26 2.18 -1.34; Al 4.26 2.18 1.34; Al 0.00 -0.80 4.91; Al -0.01 -0.81 -4.91; Al 2.82 1.75 -3.73; Al -2.82 1.75 3.73; Al -2.84 1.75 -3.72; Al 2.84 1.75 3.73; Al 2.82 4.31 -2.47; Al 2.82 -0.80 -4.91; Al -2.82 -0.80 4.91; Al 2.83 4.32 2.47; Al 2.84 -0.80 4.91; Al -2.84 -0.81 -4.91; Al -4.22 -4.65 0.00; Al -2.82 -5.05 2.47; Al -2.83 -5.06 -2.47; Al 4.22 4.72 0.00; Al -4.23 -2.93 3.72; Al -4.25 -2.94 -3.72; Al 1.40 3.88 -4.90; Al -1.42 3.88 -4.90; Al -1.41 3.88 4.91; Al 1.42 3.88 4.91; Al 1.40 1.33 -6.13; Al -1.42 1.33 -6.13; Al -1.41 1.33 6.13; Al 1.41 1.33 6.13; Al -0.01 -3.36 -6.13; Al 0.00 -3.36 6.13; Al -2.82 -3.36 6.13; Al -2.84 -3.36 -6.13; Al 4.23 3.88 -4.90; Al 1.41 -1.22 -7.32; Al -1.41 -1.22 7.32; Al -1.42 -1.23 -7.32; Al 1.41 -1.22 7.32; Al 4.24 3.89 4.91; Al 4.23 1.33 -6.13; Al -4.24 1.33 6.13; Al 4.24 1.33 6.13; Al -4.25 1.33 -6.13; Al -0.01 3.46 -7.32; Al 0.00 3.46 7.32; Al -4.23 -5.48 4.91; Al -4.25 -5.49 -4.90; Al 4.23 -1.22 -7.32; Al -4.24 -1.22 7.32; Al 4.23 6.43 -3.72; Al 4.24 -1.22 7.32; Al -4.25 -1.23 -7.32; Al 4.24 6.44 3.73; Al 2.82 3.46 -7.32; Al 2.82 3.46 7.32; Al -0.01 0.90 -8.54; Al 0.00 0.91 8.55; Al 2.82 6.01 -6.13; Al 2.82 0.91 -8.54; Al 2.83 6.01 6.14; Al 2.82 0.90 8.55; Al -2.83 0.91 -8.54; Al -2.83 0.90 8.55; Al 1.40 -3.78 -8.54; Al -1.42 -3.78 -8.54; Al 1.41 -3.78 8.55; Al -1.41 -3.78 8.55; Al -2.82 -5.91 7.32; Al -2.83 -5.91 -7.32; Al -0.01 -1.64 -9.72; Al 0.00 -1.64 9.73; Al 2.82 -1.64 -9.72; Al 2.82 -1.64 9.73; Al -2.83 -1.64 -9.72; Al -2.83 -1.64 9.73; Al -4.24 -3.78 8.55; Al -4.24 -3.78 -8.55; Al 1.40 3.04 -9.72; Al -1.42 3.04 -9.72; Al 1.41 3.04 9.73; Al -1.42 3.04 9.73; Al 4.23 3.04 -9.72; Al 4.23 3.04 9.73; Al 4.23 5.59 -8.54; Al 4.23 5.59 8.55; Al 1.41 0.48 -10.97; Al -1.42 0.48 -10.97; Al 1.41 0.48 10.98; Al -1.42 0.48 10.98; Al -0.01 -4.20 -10.97; Al -0.01 -4.21 10.98; Al 4.23 0.48 -10.97; Al -4.24 0.48 -10.97; Al 4.23 0.48 10.98; Al -4.24 0.48 10.98; Al -2.83 -4.20 -10.97; Al -2.83 -4.21 10.98; Al -4.25 -6.33 -9.72; Al -4.24 -6.33 9.73; Al 1.40 -2.07 -12.10; Al -1.42 -2.07 -12.10; Al 1.40 -2.07 12.11; Al -1.42 -2.07 12.11; Al -0.01 2.61 -12.10; Al -0.01 2.61 12.11; Al 2.82 5.17 -10.97; Al 2.82 5.16 10.98; Al 2.82 2.61 -12.10; Al -2.83 2.61 -12.10; Al 2.82 2.61 12.11; Al -2.83 2.61 12.11; Al 4.23 -2.07 -12.10; Al 4.23 -2.07 12.11; Al -4.25 -2.07 -12.10; Al -4.25 -2.07 12.11; Al -0.01 0.08 -13.44; Al 2.82 0.08 -13.44; Al -2.83 0.08 -13.44; Al -1.42 -4.61 -13.44; Al 1.40 4.76 -13.44; Al -4.25 -4.61 -13.44; Al 4.23 4.76 -13.44"}, "run_times": ["relaxations with the learned potential PET-MAD, which propose the guest's sites, 3 runs (154 to 256 atoms): 135 to 500 s each on 16 vCPUs (AMD EPYC).", "r²SCAN relaxation, 15 runs (154 to 257 atoms): 44 to 621 s each on 8 vCPUs (AMD EPYC, Intel Xeon).", "r²SCAN single point, with a search for lower electronic states, in the DFT code, 2 runs (256 atoms): 177 to 224 s each on 32 vCPUs (AMD EPYC, Intel Xeon).", "PBEsol stresses of the perfect crystal, for its lattice, in the DFT code (1 atoms): 4 s on 16 vCPUs (AMD EPYC).", "PBEsol single point, with a search for lower electronic states, in the DFT code, 6 runs (154 to 256 atoms): 13 to 20 s each on one H100.", "RPBE stresses of the perfect crystal, for its lattice, in the DFT code (1 atoms): 4 s on 16 vCPUs (AMD EPYC).", "RPBE single point, with a search for lower electronic states, in the DFT code, 6 runs (154 to 256 atoms): 14 to 26 s each on one H100.", "r²SCAN single point, with a search for lower electronic states, in the DFT code, 5 runs (154 atoms): 136 to 228 s each on 16 vCPUs (Intel Xeon).", "r²SCAN single point, with a search for lower electronic states, in the DFT code, 2 runs (154 atoms): 20 to 23 s each on one H100."]}